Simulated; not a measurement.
{"series": "Local modes of Zr_Al–H_i(-1) across hosts", "what_changes": "the host", "about": "These values are gathered from the members' own records, and the series may have further members that aren't given here. A pair of members is compared in the methods that have both. The methods disagree on it if two put it in opposite orders, each by more than any stated margin, and it's otherwise too close to tell if one is within that margin. Signs are counted likewise. A percentage is null where the mean size is within the margin. Agreement between methods doesn't show that they're right.", "quantities": [{"quantity": "the harmonic wavenumber of the highest local vibrational mode of the defect's light atoms and their neighbours, in cm⁻¹", "methods_and_checks": ["Plane-wave PAW DFT in VASP, by finite displacements, in cells of 64 to 224 sites. Each method relaxes the defect itself, on one fixed lattice. A mode counts as local only outside the host's phonon bands, so a defect with none may still vibrate faster than one whose mode lies in a gap between them. Another method's value is for the mode that is highest in r²SCAN, though it may not be that method's own highest. It's r²SCAN's value times their ratio, which may be from a smaller cell or fewer k-points. A small v is a vacancy. For modes of H, r²SCAN passed a check against 43 measured lines, mostly stretches, in Si, Ge, III–V and II–VI compounds and oxides. Taking the anharmonic fundamental where one is given, it was 3.3% off on average and 12% at worst, and its changes between defects in one host were 15% off, with the right sign in all 61 that were over 3%. Ten of those stretches have only a harmonic value, which was 5% too high on average. With the same anharmonic shifts, HSE06 was about 4% off (mostly too high), PBEsol 6% (mostly too low) and RPBE 3%."], "members": [{"member": "wurtzite AlN", "note": "In r²SCAN it lies 109% above the host's phonon bands. The light atom with the largest share is H (99%), which is nearest to Al at 1.77 Å and Al at 1.77 Å.", "r²SCAN": 1877.0, "HSE06": 1877.0, "PBEsol": 1820.0, "RPBE": 1828.0}, {"member": "α-Al₂O₃", "note": "In r²SCAN it lies 164% above the host's phonon bands. The light atom with the largest share is H (99%), which is nearest to Al at 1.69 Å and Zr at 1.76 Å.", "r²SCAN": 2318.0, "HSE06": 2317.0, "PBEsol": 2280.0, "RPBE": 2306.0}], "agreement": {"margin": 10.0, "all methods": {"on_each_member's_sign": {"agree": 2, "disagree": 0}, "on_each_pair's_order": {"agree": 1, "disagree": 0}}, "HSE06 against r²SCAN": {"on_each_member's_sign": {"agree": 2, "disagree": 0}, "on_each_pair's_order": {"agree": 1, "disagree": 0}, "mean_difference": -0.5, "mean_absolute_difference_as_percent_of_the_mean_size": 0.0, "mean_absolute_difference_in_changes_between_members_as_percent_of_their_mean_size": 0.2}, "PBEsol against r²SCAN": {"on_each_member's_sign": {"agree": 2, "disagree": 0}, "on_each_pair's_order": {"agree": 1, "disagree": 0}, "mean_difference": -47.5, "mean_absolute_difference_as_percent_of_the_mean_size": 2.3, "mean_absolute_difference_in_changes_between_members_as_percent_of_their_mean_size": 4.3}, "RPBE against r²SCAN": {"on_each_member's_sign": {"agree": 2, "disagree": 0}, "on_each_pair's_order": {"agree": 1, "disagree": 0}, "mean_difference": -30.5, "mean_absolute_difference_as_percent_of_the_mean_size": 1.5, "mean_absolute_difference_in_changes_between_members_as_percent_of_their_mean_size": 8.4}}}]}